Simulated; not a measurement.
{"material": "Pnma BaSi₂O₅(100) on P4₁2₁2 TeO₂(100)", "family": "junctions of semiconductors and insulators", "design": {"substrate": "TeO2", "film": "BaSi2O5", "fit": 1}, "method": "One abrupt interface between two stoichiometric slabs in vacuum, at 0 K, with the film strained to the substrate. Indices are on the axes of each space group's standard setting. Each crystal was relaxed beforehand in r²SCAN+rVV10 in VASP. The learned potential PET-MAD ranked its faces and endings, and with D3 chose the arrangement, and but for magnetic metals and some other magnets set the film's thinning and inner displacements and each slab's far face, which DFT holds as they are. r²SCAN+rVV10 in our DFT code (PAW, 480 eV, dipole correction) relaxed up to 6 Å on each side of the interface, and the same atoms of each slab alone, for up to three pairs of endings. The values are those of the pair with the highest work of separation less the cost of its two cuts, which is the potential's less what the bare slabs gain in DFT. Band edges are those of the unstrained bulk crystals in HSE06, plus any spin–orbit shift from r²SCAN in VASP, lined up by the atoms' potentials in each slab's middle, and followed to the interface along any field there.", "check_against_measurements": {"summary": "The valence offsets were compared with published measurements on 103 pairs, whatever face was measured, and the conduction offsets on 40, many of them derived from measured gaps. They were 0.91 and 0.93 eV off (root mean square). Half of the valence offsets were within 0.38 eV, but 19 missed by over 1 eV, and the worst by 3.9 eV. Sorted afterwards, those with a face that is said to be made neutral by a partly filled plane, or with a warning of a field, did no better than predicting no change, and those with a gap of over 6 eV were about 1.2 eV off. The work and the dipole are unchecked. About a fifth of the library was added after this comparison: most of its magnets, ordered alloys and semimetals, every crystal of over 24 atoms, and those with Pr, Nd or a noble gas.", "properties": {"valence offset": {"bar": "missed, with a mean error in a change of 0.92 eV, against a bar of 0.35 and 1.76 for predicting no change", "least_change_taken_as_resolved": "0.95 eV"}, "conduction offset": {"bar": "missed, with a mean error in a change of 0.70 eV, against a bar of 0.35 and 1.42 for predicting no change", "least_change_taken_as_resolved": "0.95 eV"}}}, "warnings": ["Only those faces of BaSi₂O₅ that have small cells were tried, so it may have one of lower energy.", "Nothing tests how far the two crystals would react in time, or whether this interface could be grown. Other faces, endings or oxygen contents can give very different values."], "caution": "Some of these results are doubtful; see the notes after them.", "substrate": {"formula": "TeO2", "space_group": "P4_12_12", "lattice_lengths_A": [4.776, 4.776, 7.6], "face": "(100)", "cells_in_the_ending": 1, "outer_planes_before_relaxing": "Te, O at 0.5 Å, O₂ at 1.1 Å, O at 1.6 Å (the cut goes through a plane of Te₂, and leaves it partly filled, with Te)", "on_the_relaxed_bare_face": "each element's outermost atom lies at a depth of 0.0 Å for Te and 0.2 Å for O", "hse06_gap_eV": 4.13, "r2scan_rvv10_gap_without_spin_orbit_coupling_eV": 3.46, "spin_orbit_coupling_included": true, "bare_ionisation_energy_eV": 6.53, "bare_electron_affinity_eV": 2.41}, "film": {"formula": "BaSi2O5", "space_group": "Pnma", "lattice_lengths_A": [13.518, 7.658, 4.581], "face": "(100)", "cells_in_the_ending": 1, "outer_planes_before_relaxing": "Ba, O₂ at 0.6 Å, Si₂O at 1.8 Å, O₂ at 2.4 Å", "on_the_relaxed_bare_face": "each element's outermost atom lies at a depth of 0.0 Å for Ba, 0.3 Å for O and 1.6 Å for Si", "note": "The lattice lengths are the unstrained crystal's, and the bare levels the strained film's.", "hse06_gap_eV": 6.68, "r2scan_rvv10_gap_without_spin_orbit_coupling_eV": 5.45, "spin_orbit_coupling_included": true, "bare_ionisation_energy_eV": 6.17, "bare_electron_affinity_eV": -0.51}, "fit": "1 cell of BaSi₂O₅(100) on 1 of TeO₂(100), with [001] along [010], in 36.3 Å² and 96 atoms; the film is strained by +4.3% and −0.8% in the plane and −1.4% along its normal", "values": {"valence_offset_eV": -0.83, "conduction_offset_eV": 1.73, "work_of_separation_J_per_m2": 1.11, "shortest_distance_across_A": 2.32, "interface_dipole_eV": -1.18, "alignment": "straddling (type I), with the lower conduction edge in TeO₂ and the higher valence edge in TeO₂"}, "standard_errors": {}, "definitions": {"valence_offset_eV": "The film's valence edge less the substrate's.", "conduction_offset_eV": "The film's conduction edge less the substrate's.", "work_of_separation_J_per_m2": "The energy to part the interface into two relaxed slabs, with the film still strained.", "shortest_distance_across_A": "The shortest distance between an atom of the substrate and one of the film.", "interface_dipole_eV": "How far joining raises the film's levels against the substrate's, from where a common vacuum level puts them."}, "search": ["the learned potential PET-MAD, with D3's dispersion, relaxed 32 placings, and has a work of separation of 1.09 J/m² for this one", "TeO₂ ends, before relaxing and in one cell of its face, in Te, O at 0.5 Å, O₂ at 1.1 Å, O at 1.6 Å (the cut goes through a plane of Te₂, and leaves it partly filled, with Te)", "BaSi₂O₅ ends, before relaxing and in one cell of its face, in Ba, O₂ at 0.6 Å, Si₂O at 1.8 Å, O₂ at 2.4 Å"], "other_endings": [], "bonding": "shortest distance across 2.32 Å (O–Te, the film's atom first); contacts within 1.17 times their covalent radii and 0.7 Å of both atoms' shortest: O–Te 2.8 per nm² at 2.32 Å, Ba–O 11.0 per nm² at 2.70–2.99 Å", "structure": {"cell_A": [[4.776, 0.0, 0.0], [0.0, 7.6, 0.0], [0.0, 0.0, 51.2]], "symbols": "Te O O O O Te Te O O O O Te Te O O O O Te Te O O O O Te Te O O O O Te Te O O O O Te Te O O O O Te Te O O O O Te Ba O O O Si Si O O O O Si Si O O O Ba Ba O O O Si Si O O O O Si Si O O O Ba Ba O O O Si Si O O O O Si Si O O O Ba", "substrate_atoms": 48, "positions_from_the_learned_potential_A": [[4.68, 7.51, 6.61], [3.18, 6.4, 6.78], [1.65, 4.14, 7.58], [4.06, 1.51, 7.35], [0.88, 6.99, 8.17], [2.24, 5.55, 8.57], [2.48, 2.03, 8.82], [3.62, 3.41, 9.4], [0.72, 5.25, 10.0], [3.12, 0.58, 9.91], [1.24, 2.41, 10.46], [0.12, 3.82, 11.07], [4.64, 0.01, 11.23], [3.52, 6.19, 11.78], [1.73, 4.29, 12.33], [4.12, 1.41, 12.41], [1.16, 7.11, 12.91], [2.28, 5.7, 13.45], [2.5, 1.9, 13.67], [3.62, 3.31, 14.22], [0.66, 5.21, 14.72], [3.04, 0.49, 14.79], [1.23, 2.39, 15.29], [0.11, 3.8, 15.84], [4.67, 0.0, 16.06], [3.54, 6.19, 16.61], [1.73, 4.29, 17.11], [4.12, 1.41, 17.18], [1.16, 7.11, 17.68], [2.28, 5.7, 18.23], [2.5, 1.9, 18.45], [3.62, 3.31, 18.99], [0.66, 5.21, 19.49], [3.04, 0.49, 19.57], [1.23, 2.36, 20.09], [0.12, 3.79, 20.64], [4.64, 7.58, 20.86], [3.45, 6.21, 21.36], [1.72, 4.26, 21.89], [4.1, 1.43, 21.97], [1.04, 7.04, 22.57], [2.26, 5.66, 23.07], [2.47, 1.72, 23.25], [3.57, 3.23, 23.91], [0.77, 5.05, 24.42], [3.01, 0.3, 24.28], [1.19, 2.22, 24.95], [4.74, 3.56, 25.42], [3.12, 3.84, 44.59], [1.02, 2.37, 44.28], [1.03, 5.31, 44.28], [0.09, 0.04, 43.31], [0.5, 6.1, 43.03], [0.5, 1.58, 43.03], [3.87, 2.29, 42.51], [3.87, 5.39, 42.51], [1.49, 1.53, 41.71], [1.48, 6.14, 41.7], [2.86, 5.4, 41.22], [2.86, 2.28, 41.22], [2.45, 3.84, 40.97], [3.43, 1.66, 39.88], [3.43, 6.02, 39.88], [0.78, 0.04, 39.34], [3.56, 3.84, 38.17], [0.9, 2.22, 37.63], [0.91, 5.46, 37.63], [1.95, 0.04, 36.58], [1.49, 6.09, 36.31], [1.49, 1.59, 36.31], [2.87, 2.34, 35.83], [2.87, 5.33, 35.83], [0.48, 1.53, 35.02], [0.48, 6.14, 35.02], [3.88, 5.39, 34.54], [3.88, 2.29, 34.54], [4.34, 3.84, 34.26], [3.29, 1.66, 33.22], [3.29, 6.02, 33.22], [1.17, 0.04, 32.67], [3.16, 3.84, 31.51], [1.19, 2.19, 30.91], [0.88, 5.38, 30.95], [0.04, 0.06, 29.92], [0.31, 6.07, 29.65], [0.59, 1.56, 29.59], [4.02, 2.39, 29.13], [3.63, 5.44, 29.22], [1.65, 1.4, 28.32], [1.22, 6.02, 28.3], [2.67, 5.37, 27.89], [2.95, 2.31, 27.89], [2.32, 3.79, 27.69], [3.72, 1.85, 26.57], [3.21, 6.05, 26.58], [0.57, 7.4, 25.94]], "relaxed_positions_A": [[4.68, 7.51, 6.61], [3.18, 6.4, 6.78], [1.65, 4.14, 7.58], [4.06, 1.51, 7.35], [0.88, 6.99, 8.17], [2.24, 5.55, 8.57], [2.48, 2.03, 8.82], [3.62, 3.41, 9.4], [0.72, 5.25, 10.0], [3.12, 0.58, 9.91], [1.24, 2.41, 10.46], [0.12, 3.82, 11.07], [4.64, 0.01, 11.23], [3.52, 6.19, 11.78], [1.73, 4.29, 12.33], [4.12, 1.41, 12.41], [1.16, 7.11, 12.91], [2.28, 5.7, 13.45], [2.5, 1.9, 13.67], [3.62, 3.31, 14.22], [0.66, 5.21, 14.72], [3.04, 0.49, 14.79], [1.23, 2.39, 15.29], [0.11, 3.8, 15.84], [4.67, 0.0, 16.06], [3.54, 6.19, 16.61], [1.73, 4.29, 17.11], [4.12, 1.41, 17.18], [1.16, 7.11, 17.68], [2.28, 5.7, 18.23], [2.5, 1.9, 18.45], [3.62, 3.31, 18.99], [0.66, 5.21, 19.49], [3.04, 0.49, 19.57], [1.22, 2.36, 20.07], [0.11, 3.79, 20.62], [4.63, 7.57, 20.86], [3.44, 6.2, 21.35], [1.72, 4.24, 21.89], [4.1, 1.42, 21.97], [1.04, 7.02, 22.56], [2.25, 5.64, 23.05], [2.48, 1.72, 23.24], [3.57, 3.22, 23.89], [0.79, 5.04, 24.42], [3.02, 0.31, 24.28], [1.19, 2.24, 24.93], [4.74, 3.56, 25.4], [3.11, 3.85, 44.58], [1.02, 2.38, 44.27], [1.03, 5.31, 44.27], [0.09, 0.05, 43.3], [0.5, 6.11, 43.02], [0.5, 1.58, 43.02], [3.87, 2.3, 42.5], [3.87, 5.4, 42.5], [1.48, 1.54, 41.69], [1.48, 6.15, 41.69], [2.86, 5.41, 41.21], [2.86, 2.28, 41.2], [2.45, 3.85, 40.96], [3.43, 1.66, 39.87], [3.43, 6.03, 39.87], [0.77, 0.05, 39.33], [3.55, 3.85, 38.16], [0.9, 2.22, 37.62], [0.9, 5.47, 37.62], [1.95, 0.05, 36.57], [1.49, 6.1, 36.3], [1.49, 1.59, 36.3], [2.86, 2.35, 35.82], [2.86, 5.34, 35.82], [0.48, 1.54, 35.01], [0.47, 6.15, 35.01], [3.88, 5.39, 34.53], [3.88, 2.3, 34.53], [4.33, 3.85, 34.25], [3.29, 1.67, 33.21], [3.29, 6.02, 33.21], [1.16, 0.05, 32.66], [3.16, 3.85, 31.5], [1.19, 2.2, 30.91], [0.88, 5.39, 30.94], [0.04, 0.07, 29.92], [0.3, 6.08, 29.65], [0.59, 1.57, 29.6], [4.02, 2.41, 29.13], [3.61, 5.46, 29.23], [1.65, 1.41, 28.33], [1.21, 6.02, 28.29], [2.66, 5.38, 27.9], [2.95, 2.32, 27.89], [2.32, 3.8, 27.7], [3.72, 1.85, 26.58], [3.2, 6.07, 26.59], [0.57, 7.4, 25.91]], "largest_force_eV_per_A": 0.021}, "notes_on_the_results": {"warnings": ["TeO₂'s bare levels, and so the dipole, are those of its partly filled plane, and may be far from a real surface's. So may the line-up, where the crystals hardly bond."]}, "run_times": ["structure search with the learned potential PET-MAD and D3 (96 atoms): 260 s on 16 vCPUs (AMD EPYC).", "r²SCAN+rVV10 potentials and edges of a bulk crystal in our DFT code, 2 runs (12 to 32 atoms): 5 to 9 s each on 16 vCPUs (AMD EPYC).", "HSE06 band edges of a bulk crystal in our DFT code (12 atoms): 10 s on 16 vCPUs (AMD EPYC).", "HSE06 band edges of a bulk crystal in our DFT code (32 atoms): 20 s on 60 vCPUs (Intel Xeon).", "r²SCAN+rVV10 relaxation of a slab in our DFT code, 3 runs (48 to 96 atoms): 30 to 235 s each on 16 vCPUs (AMD EPYC).", "r²SCAN+rVV10 single point of a slab in our DFT code, 3 runs (48 to 96 atoms): 47 to 186 s each on 16 vCPUs (AMD EPYC, Intel Xeon)."]}